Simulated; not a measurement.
{"formula": "La2GeRuO8", "space_group": "C2", "property": "Bader charges", "method": {"name": "r²SCAN, with Bader's analysis of the density", "program": "our DFT code", "known_error": "In our tests on over 100 crystals, our DFT code's and VASP's mean charges of an element differed by 0.01 e in the median, and by about 0.3 e at most, in perchlorates, where our DFT code's match a calculation with all the electrons."}, "notes": ["Sites are numbered by element in the order of the structure's list, and are given only where an element's atoms differ by 0.05 e or more.", "A Bader charge is not an oxidation state: in a salt it's usually smaller, and in an alloy it also counts how the atoms share the space.", "Our own script averages the atoms' charges, and gives any maximum of the density on a bond between two like atoms of a non-metal or metalloid to those atoms.", "The remaining notes are on the crystal's structure and ground state.", "r²SCAN can choose the wrong magnetic order, or give one to a crystal that really has none."], "caution": "The crystal's structure or ground state is in some doubt; see the notes after the results.", "values": {"mean_charges_e": {"La": 2.24, "Ge": 2.44, "Ru": 2.23, "O": -1.15}, "charges_of_unlike_sites_e": {"O1": -0.97, "O2": -1.32, "O3": -1.29, "O4": -1.0}, "mean_basin_volumes_Å3": {"La": 17.8, "Ge": 7.5, "Ru": 10.1, "O": 13.4}}, "structure": {"cell": {"a": 7.178, "b": 11.668, "c": 5.023, "beta": 130.2}, "sites": [["La", "2a", 0, 0, 0], ["La", "2b", 0, 0.2664, 0.5], ["Ge", "2a", 0, 0.5164, 0], ["Ru", "2b", 0, 0.7232, 0.5], ["O", "4c", 0.1292, 0.8288, 0.3973], ["O", "4c", 0.1495, 0.4295, 0.9036], ["O", "4c", 0.2043, 0.5989, 0.3915], ["O", "4c", 0.2347, 0.175, 0.0744]], "relaxed_in": "r²SCAN", "starting_structure": "a guess, made by putting other elements into another crystal's structure, and relaxing or resizing it with learned potentials"}, "ground_state": {"method": "r²SCAN", "program": "our DFT code", "energy_above_hull_meV_per_atom": 20, "magnetic_order": "antiferromagnetic"}, "notes_on_the_results": {"notes": ["The remaining notes are on the crystal's structure and ground state.", "Without a U, the gap in r²SCAN of a compound with moments on an open d shell can be several times too narrow.", "The ground state leaves out spin–orbit coupling, which is strong on Ru, and can change or remove the moments, and with them the order and any gap."]}, "run_times": {"this_property": ["Our DFT code, r²SCAN single point with Bader charges (24 atoms, 128 k-points, spin-polarised): 50 s on 16 vCPUs (AMD EPYC)."]}}